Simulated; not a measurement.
{"material": "amorphous La₄₆Si₃₉Ta₁₅ oxynitride with 39% N", "family": "silicate, aluminate and oxynitride glasses", "design": {"Al": 0, "Mg": 0, "Sr": 0, "La": 46, "Y": 0, "Sc": 0, "Ta": 15, "Ti": 0, "nitrogen": 39}, "nominal_atomic_percent": {"La": 18.08, "Si": 15.33, "Ta": 5.9, "O": 37.02, "N": 23.67}, "method": "One small cell of this glass, which a learned potential quenched from the melt. r²SCAN in the DFT code relaxed the atoms without spin, in a cell whose volume the potential had set, and HSE06 was run on the result. A gap lies between a cell's highest filled and lowest empty levels at Γ, so tail and defect states count. The formation energy is from the elements' crystals and O₂ and N₂ molecules, with no correction. The quench is many orders of magnitude faster than any real melt's, and the glass has no hydrogen or pores, so a deposited film may be denser or lighter. This composition may crystallise, unmix or lose nitrogen when it is really melted.", "check_against_measurements": "None of these values has been checked against measurements.", "atoms_in_the_cell": {"La": 14, "N": 19, "O": 29, "Si": 12, "Ta": 5}, "shows_crystalline_order": false, "formation_energy_ev_per_atom": -2.509, "r2scan_gap_ev": 2.996, "hse06_gap_ev": 3.831, "relaxation": {"converged": true, "steps": 8, "energy_change_ev": -0.266, "largest_force_left_ev_per_angstrom": 0.042}, "structure_from_the_learned_potential": {"cubic_cell_side_angstrom": 10.506, "positions_angstrom": {"La": [[1.153, 3.009, 9.243], [1.7, 6.891, 4.362], [5.307, 6.472, 1.741], [9.289, 5.126, 3.168], [6.169, 3.974, 5.046], [7.933, 8.361, 4.998], [3.104, 5.543, 7.616], [1.585, 9.09, 7.633], [5.367, 1.446, 7.644], [9.52, 5.763, 7.193], [4.086, 10.184, 4.442], [9.712, 8.027, 0.792], [1.986, 3.305, 2.898], [0.414, 10.485, 4.349]], "N": [[7.786, 5.21, 8.906], [8.16, 3.431, 0.8], [4.955, 8.288, 6.176], [5.849, 1.532, 5.366], [5.474, 4.274, 0.134], [3.166, 10.162, 2.133], [7.762, 7.828, 7.402], [2.03, 1.794, 0.593], [8.59, 0.674, 4.979], [0.393, 1.685, 6.754], [5.059, 6.661, 8.862], [6.425, 9.979, 3.637], [9.852, 1.369, 10.327], [8.045, 1.587, 7.99], [6.95, 1.181, 0.036], [8.52, 3.797, 5.816], [7.337, 2.055, 2.936], [1.189, 9.569, 0.151], [5.786, 9.771, 8.738]], "O": [[1.023, 8.557, 2.663], [4.25, 7.642, 3.638], [5.287, 3.922, 7.508], [3.164, 5.237, 1.979], [4.338, 0.596, 10.326], [10.091, 4.509, 9.487], [2.267, 5.259, 9.941], [2.839, 7.54, 0.928], [1.985, 9.172, 5.352], [8.479, 10.173, 1.795], [3.014, 0.725, 7.068], [8.621, 5.972, 0.848], [8.608, 9.765, 9.321], [9.906, 9.34, 6.872], [0.946, 4.79, 4.185], [10.0, 7.675, 8.878], [6.022, 9.237, 0.957], [3.997, 5.725, 5.4], [7.597, 7.852, 2.468], [0.208, 0.737, 2.18], [4.447, 2.084, 1.958], [2.479, 3.293, 7.165], [10.125, 3.068, 2.594], [0.688, 6.05, 1.555], [1.415, 6.806, 6.896], [6.424, 6.456, 4.743], [2.266, 1.737, 4.765], [9.617, 6.86, 4.805], [6.102, 4.46, 2.719]], "Si": [[5.825, 10.402, 10.307], [3.466, 1.006, 1.144], [8.668, 4.73, 10.289], [7.108, 9.395, 2.216], [8.369, 0.922, 9.504], [7.035, 0.964, 4.251], [2.037, 1.9, 6.404], [0.73, 0.629, 0.609], [2.129, 8.98, 1.486], [9.016, 8.736, 8.105], [2.17, 5.982, 0.898], [4.913, 7.034, 5.008]], "Ta": [[8.926, 1.829, 1.75], [5.89, 8.122, 7.853], [5.961, 4.955, 8.968], [6.214, 3.0, 1.4], [9.002, 2.006, 6.388]]}}, "structure_relaxed_by_dft": {"cubic_cell_side_angstrom": 10.506, "positions_angstrom": {"La": [[1.116, 2.997, 9.258], [1.743, 6.881, 4.339], [5.272, 6.487, 1.674], [9.258, 5.097, 3.241], [6.189, 3.967, 5.079], [7.97, 8.435, 5.006], [3.112, 5.469, 7.614], [1.602, 9.038, 7.648], [5.403, 1.458, 7.682], [9.501, 5.759, 7.141], [4.115, 10.194, 4.495], [9.678, 8.035, 0.792], [1.989, 3.275, 2.915], [0.426, 10.465, 4.333]], "N": [[7.812, 5.159, 8.893], [8.136, 3.42, 0.819], [4.989, 8.335, 6.137], [5.853, 1.54, 5.381], [5.459, 4.303, 0.111], [3.125, 10.188, 2.179], [7.773, 7.865, 7.373], [2.023, 1.787, 0.598], [8.607, 0.691, 4.96], [0.387, 1.737, 6.704], [5.072, 6.636, 8.773], [6.427, 9.989, 3.642], [9.835, 1.386, 10.333], [8.029, 1.635, 7.97], [6.921, 1.152, 10.467], [8.533, 3.844, 5.745], [7.292, 2.062, 2.919], [1.174, 9.573, 0.15], [5.771, 9.737, 8.729]], "O": [[0.994, 8.558, 2.654], [4.323, 7.611, 3.622], [5.366, 3.893, 7.443], [3.12, 5.256, 2.016], [4.313, 0.525, 10.34], [10.105, 4.511, 9.572], [2.282, 5.292, 9.956], [2.829, 7.56, 0.949], [1.978, 9.144, 5.351], [8.449, 10.181, 1.812], [2.984, 0.683, 7.111], [8.565, 5.973, 0.868], [8.621, 9.776, 9.303], [9.935, 9.348, 6.884], [0.958, 4.78, 4.158], [10.011, 7.676, 8.874], [6.019, 9.205, 0.953], [4.01, 5.762, 5.42], [7.573, 7.846, 2.486], [0.174, 0.729, 2.168], [4.438, 2.111, 1.914], [2.52, 3.249, 7.191], [10.099, 3.028, 2.666], [0.661, 6.084, 1.543], [1.44, 6.754, 6.886], [6.48, 6.449, 4.831], [2.308, 1.713, 4.786], [9.654, 6.872, 4.808], [6.064, 4.518, 2.705]], "Si": [[5.819, 10.369, 10.298], [3.465, 1.001, 1.149], [8.662, 4.738, 10.315], [7.086, 9.382, 2.225], [8.362, 0.939, 9.475], [7.037, 0.974, 4.253], [2.06, 1.87, 6.42], [0.709, 0.633, 0.602], [2.108, 9.003, 1.49], [9.035, 8.738, 8.105], [2.145, 5.997, 0.912], [4.966, 7.032, 5.013]], "Ta": [[8.909, 1.824, 1.79], [5.891, 8.118, 7.82], [5.981, 4.938, 8.921], [6.206, 3.08, 1.418], [9.008, 2.039, 6.368]]}}, "run_times": ["a learned potential's quench at 7 K/ps in LAMMPS, 4 melts to a run, 4 runs (399 to 402 atoms): 2,717 to 3,139 s each on 4 vCPUs (AMD EPYC, Intel Xeon).", "a learned potential's quench of 6 small cells in LAMMPS (79 atoms): 207 s on 4 vCPUs (AMD EPYC).", "r²SCAN relaxation, 6 runs (79 to 81 atoms): 49 to 252 s each on 16 vCPUs (AMD EPYC, Intel Xeon).", "r²SCAN single point, 6 runs (79 to 81 atoms): 7 to 21 s each on 16 vCPUs (AMD EPYC, Intel Xeon).", "HSE06 single point, 6 runs (79 to 81 atoms): 16 to 39 s each on 16 vCPUs (AMD EPYC, Intel Xeon)."]}